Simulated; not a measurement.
{"series": "Au clusters on Cu(100)", "what_changes": "the number of atoms", "about": "These values are gathered from the members' own records, and the series may have further members that aren't given here. A pair of members is compared in the methods that have both. The methods disagree on it if two put it in opposite orders, each by more than any stated margin, and it's otherwise too close to tell if one is within that margin. Signs are counted likewise. A percentage is null where the mean size is within the margin. Agreement between methods doesn't show that they're right.", "quantities": [{"quantity": "heaped less flat, for the whole cluster (positive if flat is lower), in eV", "methods_and_checks": ["Slab DFT in our DFT code, on the lowest flat and heaped clusters that a search with learned potentials and DFT found. Each semilocal method relaxed those, and any hybrid's or VASP's values are single points. A positive binding is a gain. One that breaks or much stretches a bond of the slab counts as reacted, and is used only where no other was found, or where most clusters react. A cluster is heaped if an atom sits on top of others, or stands over 1.2 Å above one and clearly further from the slab, so an upright one counts. Any other is called flat, and can be tilted, puckered or even three-dimensional. Either may be a saddle. This method missed our own marks against measurements. In r²SCAN+rVV10, dimers' binding on metals had a median error of 47% (0.09 eV; always guessing the measured median gives 34%), too strong in 6 of 14, with the right sign in 10 of 11 changes over 0.1 eV. Lone atoms' binding, nearly all on metals, had a median error of 26% (0.53 eV; always guessing the measured median gives 15%), too strong in 21 of 26, with the right sign in 48 of 62 changes over 0.1 eV. Whether the flat cluster of six is the lower gave the observed wetting in 50 of 59 pairs, and wrongly said 'wets' in 9 and 'does not wet' in 0, while guessing that metals alone are wetted gets 50. No nitride, silica or passivated face was among these. The search can miss a form's lowest cluster, and the slab, its mesh or a sheet's cell can be too small. A search of twice the effort from another seed, on 25 random pairs whose surface mostly stays intact, ended over 0.1 eV lower for 8 of 129 structures and as much higher for 1 (by at most 1.2 eV, or 11% of that one's binding against free atoms). It found 6 forms that the first hadn't, and missed 3. With a denser mesh (and a metal one layer thicker) or a wider sheet, the binding per atom of 12 clusters of four against free atoms moved by at most 0.09 eV (2%). Heaped less flat moved by at most 0.11 eV (10% of its mean size), but for one case whose new search missed the lowest heap, by 2.0 eV."], "members": [{"member": "2 atoms", "r²SCAN+rVV10": 1.9, "RPBE": 1.16, "PBEsol": 1.81}, {"member": "3 atoms", "r²SCAN+rVV10": 1.28, "RPBE": 0.82, "PBEsol": 1.24}, {"member": "4 atoms", "note": "Its own record lists doubts.", "r²SCAN+rVV10": 1.08, "RPBE": 0.75, "PBEsol": 0.98}, {"member": "5 atoms", "note": "Its own record lists doubts.", "r²SCAN+rVV10": 1.04, "RPBE": 0.74, "PBEsol": 0.99}, {"member": "6 atoms", "note": "Its own record lists doubts.", "r²SCAN+rVV10": 0.93, "RPBE": 0.62, "PBEsol": 0.78}], "agreement": {"margin": 0.05, "all methods": {"on_each_member's_sign": {"agree": 5, "disagree": 0}, "on_each_pair's_order": {"agree": 9, "disagree": 0, "too_close_to_tell": 1}}, "RPBE against r²SCAN+rVV10": {"on_each_member's_sign": {"agree": 5, "disagree": 0}, "on_each_pair's_order": {"agree": 9, "disagree": 0, "too_close_to_tell": 1}, "mean_difference": -0.428, "mean_absolute_difference_as_percent_of_the_mean_size": 34.3, "mean_absolute_difference_in_changes_between_members_as_percent_of_their_mean_size": 47.2}, "PBEsol against r²SCAN+rVV10": {"on_each_member's_sign": {"agree": 5, "disagree": 0}, "on_each_pair's_order": {"agree": 9, "disagree": 0, "too_close_to_tell": 1}, "mean_difference": -0.086, "mean_absolute_difference_as_percent_of_the_mean_size": 6.9, "mean_absolute_difference_in_changes_between_members_as_percent_of_their_mean_size": 12.4}}}, {"quantity": "binding of the last atom, against a lone adatom, in eV", "methods_and_checks": ["Slab DFT in our DFT code, on the lowest flat and heaped clusters that a search with learned potentials and DFT found. Each semilocal method relaxed those, and any hybrid's or VASP's values are single points. A positive binding is a gain. One that breaks or much stretches a bond of the slab counts as reacted, and is used only where no other was found, or where most clusters react. A cluster is heaped if an atom sits on top of others, or stands over 1.2 Å above one and clearly further from the slab, so an upright one counts. Any other is called flat, and can be tilted, puckered or even three-dimensional. Either may be a saddle. This method missed our own marks against measurements. In r²SCAN+rVV10, dimers' binding on metals had a median error of 47% (0.09 eV; always guessing the measured median gives 34%), too strong in 6 of 14, with the right sign in 10 of 11 changes over 0.1 eV. Lone atoms' binding, nearly all on metals, had a median error of 26% (0.53 eV; always guessing the measured median gives 15%), too strong in 21 of 26, with the right sign in 48 of 62 changes over 0.1 eV. Whether the flat cluster of six is the lower gave the observed wetting in 50 of 59 pairs, and wrongly said 'wets' in 9 and 'does not wet' in 0, while guessing that metals alone are wetted gets 50. No nitride, silica or passivated face was among these. The search can miss a form's lowest cluster, and the slab, its mesh or a sheet's cell can be too small. A search of twice the effort from another seed, on 25 random pairs whose surface mostly stays intact, ended over 0.1 eV lower for 8 of 129 structures and as much higher for 1 (by at most 1.2 eV, or 11% of that one's binding against free atoms). It found 6 forms that the first hadn't, and missed 3. With a denser mesh (and a metal one layer thicker) or a wider sheet, the binding per atom of 12 clusters of four against free atoms moved by at most 0.09 eV (2%). Heaped less flat moved by at most 0.11 eV (10% of its mean size), but for one case whose new search missed the lowest heap, by 2.0 eV."], "members": [{"member": "2 atoms", "r²SCAN+rVV10": 0.14, "RPBE": 0.06, "PBEsol": 0.18}, {"member": "3 atoms", "r²SCAN+rVV10": 0.23, "RPBE": 0.12, "PBEsol": 0.27}, {"member": "4 atoms", "note": "Its own record lists doubts.", "r²SCAN+rVV10": 0.07, "RPBE": -0.04, "PBEsol": 0.08}, {"member": "5 atoms", "note": "Its own record lists doubts.", "r²SCAN+rVV10": 0.22, "RPBE": 0.1, "PBEsol": 0.25}, {"member": "6 atoms", "note": "Its own record lists doubts.", "r²SCAN+rVV10": 0.15, "RPBE": -0.11, "PBEsol": 0.11}], "agreement": {"margin": 0.05, "all methods": {"on_each_member's_sign": {"agree": 3, "disagree": 1, "too_close_to_tell": 1}, "on_each_pair's_order": {"agree": 6, "disagree": 1, "too_close_to_tell": 3}}, "RPBE against r²SCAN+rVV10": {"on_each_member's_sign": {"agree": 3, "disagree": 1, "too_close_to_tell": 1}, "on_each_pair's_order": {"agree": 6, "disagree": 1, "too_close_to_tell": 3}, "mean_difference": -0.136, "mean_absolute_difference_as_percent_of_the_mean_size": 84.0, "mean_absolute_difference_in_changes_between_members_as_percent_of_their_mean_size": 92.5}, "PBEsol against r²SCAN+rVV10": {"on_each_member's_sign": {"agree": 5, "disagree": 0}, "on_each_pair's_order": {"agree": 7, "disagree": 0, "too_close_to_tell": 3}, "mean_difference": 0.016, "mean_absolute_difference_as_percent_of_the_mean_size": 19.8, "mean_absolute_difference_in_changes_between_members_as_percent_of_their_mean_size": 47.5}}}, {"quantity": "energy per atom over the bulk metal, in eV", "methods_and_checks": ["Slab DFT in our DFT code, on the lowest flat and heaped clusters that a search with learned potentials and DFT found. Each semilocal method relaxed those, and any hybrid's or VASP's values are single points. A positive binding is a gain. One that breaks or much stretches a bond of the slab counts as reacted, and is used only where no other was found, or where most clusters react. A cluster is heaped if an atom sits on top of others, or stands over 1.2 Å above one and clearly further from the slab, so an upright one counts. Any other is called flat, and can be tilted, puckered or even three-dimensional. Either may be a saddle. This method missed our own marks against measurements. In r²SCAN+rVV10, dimers' binding on metals had a median error of 47% (0.09 eV; always guessing the measured median gives 34%), too strong in 6 of 14, with the right sign in 10 of 11 changes over 0.1 eV. Lone atoms' binding, nearly all on metals, had a median error of 26% (0.53 eV; always guessing the measured median gives 15%), too strong in 21 of 26, with the right sign in 48 of 62 changes over 0.1 eV. Whether the flat cluster of six is the lower gave the observed wetting in 50 of 59 pairs, and wrongly said 'wets' in 9 and 'does not wet' in 0, while guessing that metals alone are wetted gets 50. No nitride, silica or passivated face was among these. The search can miss a form's lowest cluster, and the slab, its mesh or a sheet's cell can be too small. A search of twice the effort from another seed, on 25 random pairs whose surface mostly stays intact, ended over 0.1 eV lower for 8 of 129 structures and as much higher for 1 (by at most 1.2 eV, or 11% of that one's binding against free atoms). It found 6 forms that the first hadn't, and missed 3. With a denser mesh (and a metal one layer thicker) or a wider sheet, the binding per atom of 12 clusters of four against free atoms moved by at most 0.09 eV (2%). Heaped less flat moved by at most 0.11 eV (10% of its mean size), but for one case whose new search missed the lowest heap, by 2.0 eV."], "members": [{"member": "2 atoms", "r²SCAN+rVV10": -0.03, "RPBE": -0.23, "PBEsol": -0.01}, {"member": "3 atoms", "r²SCAN+rVV10": -0.08, "RPBE": -0.26, "PBEsol": -0.07}, {"member": "4 atoms", "note": "Its own record lists doubts.", "r²SCAN+rVV10": -0.07, "RPBE": -0.24, "PBEsol": -0.05}, {"member": "5 atoms", "note": "Its own record lists doubts.", "r²SCAN+rVV10": -0.09, "RPBE": -0.25, "PBEsol": -0.07}, {"member": "6 atoms", "note": "Its own record lists doubts.", "r²SCAN+rVV10": -0.09, "RPBE": -0.23, "PBEsol": -0.07}], "agreement": {"margin": 0.04, "all methods": {"on_each_member's_sign": {"agree": 4, "disagree": 0, "too_close_to_tell": 1}, "on_each_pair's_order": {"agree": 0, "disagree": 0, "too_close_to_tell": 10}}, "RPBE against r²SCAN+rVV10": {"on_each_member's_sign": {"agree": 4, "disagree": 0, "too_close_to_tell": 1}, "on_each_pair's_order": {"agree": 0, "disagree": 0, "too_close_to_tell": 10}, "mean_difference": -0.17, "mean_absolute_difference_as_percent_of_the_mean_size": 236.1, "mean_absolute_difference_in_changes_between_members_as_percent_of_their_mean_size": null}, "PBEsol against r²SCAN+rVV10": {"on_each_member's_sign": {"agree": 4, "disagree": 0, "too_close_to_tell": 1}, "on_each_pair's_order": {"agree": 3, "disagree": 0, "too_close_to_tell": 7}, "mean_difference": 0.018, "mean_absolute_difference_as_percent_of_the_mean_size": 25.0, "mean_absolute_difference_in_changes_between_members_as_percent_of_their_mean_size": null}}}]}